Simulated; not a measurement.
{"property": "nucleation of a metal on a surface: a small cluster, flat against heaped", "metal": "Au", "atoms": 2, "substrate": "bare AlN(10-10)", "series": ["Au clusters on bare AlN(10-10), by the number of atoms", "Clusters of 2 atoms on bare AlN(10-10), by the metal", "Clusters of 2 Au atoms, by the substrate"], "slab": "The slab was cut from the bulk crystal, with 4 bilayers and a bare, relaxed back. The lowest 2 are held. Its cell has 96 atoms.", "method": "Plane-wave PAW DFT, with a dipole correction, a 2×2 k-mesh and 0.03 eV of Gaussian smearing, from which the energies are extrapolated to none. r²SCAN+rVV10 (cutoff 510 eV) chose the structures. PBEsol (510 eV) and rev-vdW-DF2 (510 eV) relaxed those again wherever they give a value, with no wider search. All are on r²SCAN+rVV10's lattice. HSE06+D3(BJ) (510 eV) gives single points on r²SCAN+rVV10's structures. In the DFT code each final energy had a search for lower electronic states with collinear spins, which doesn't try every magnetic order. There is no spin–orbit, zero-point or thermal term, and no vibrations were calculated. The free atom is in each method's lowest state, which needn't be the real atom's.", "search": "The learned potentials PET-MAD-S v1.6.0 and PET-OMat-S v1.0.0 (with D3) and a third one relaxed 350 random, grown and altered starts, and any that split or came within 4.3 Å of its periodic image was dropped. r²SCAN+rVV10 at 450 eV on a 1×1 k-mesh shifted off Γ began to relax 11 of their low structures, and went on with 3, of which 3 had the full settings. A potential also chose some of the relaxations' steps, but every structure here ends on DFT's own forces (at most 0.06 eV/Å, or 0.08 in the other relaxed methods).", "definitions": "A cluster is heaped if an atom sits on top of others, or stands over 1.2 Å above one and clearly further from the slab, so an upright one counts. Any other is called flat, and can be tilted, puckered or even three-dimensional. Either may be a saddle. One under which a bond of the slab has parted counts apart, as reacted. Reactions, alloying and defects weren't searched for. But for their difference, the energies are of the lower of flat and heaped, and a positive binding is a gain.", "known_errors": "This method missed our own marks against measurements. In r²SCAN+rVV10, dimers' binding on metals had a median error of 47% (0.09 eV; always guessing the measured median gives 34%), too strong in 6 of 14, with the right sign in 10 of 11 changes over 0.1 eV. Lone atoms' binding, nearly all on metals, had a median error of 26% (0.53 eV; always guessing the measured median gives 15%), too strong in 21 of 26, with the right sign in 48 of 62 changes over 0.1 eV. Whether the flat cluster of six is the lower gave the observed wetting in 50 of 59 pairs, and wrongly said 'wets' in 9 and 'does not wet' in 0, while guessing that metals alone are wetted gets 50. No nitride, silica or passivated face was among these. A search of twice the effort from another seed, on 25 random pairs of this sort, ended over 0.1 eV lower for 8 of 129 structures and as much higher for 1 (by at most 1.2 eV, or 11% of that one's binding against free atoms). It found 6 forms that the first hadn't, and missed 3. With a denser mesh (and a metal one layer thicker) or a wider sheet, the binding per atom of 12 clusters of four against free atoms moved by at most 0.09 eV (2%). Heaped less flat moved by at most 0.11 eV (10% of its mean size), but for one case whose new search missed the lowest heap, by 2.0 eV.", "energies_eV": {"heaped less flat, for the whole cluster (positive if flat is lower)": {"r²SCAN+rVV10": 0.93, "PBEsol": 0.96, "rev-vdW-DF2": 0.83, "HSE06+D3(BJ)": 0.91}, "binding per atom, against lone adatoms": {"r²SCAN+rVV10": 0.61, "PBEsol": 0.74, "rev-vdW-DF2": 0.66, "HSE06+D3(BJ)": 0.65}, "binding of the last atom, against a lone adatom": {"r²SCAN+rVV10": 1.22, "PBEsol": 1.49, "rev-vdW-DF2": 1.31, "HSE06+D3(BJ)": 1.3}, "energy per atom over the bulk metal": {"r²SCAN+rVV10": 0.78, "PBEsol": 0.69, "rev-vdW-DF2": 0.57}, "binding per atom, against free atoms": {"r²SCAN+rVV10": 3.04, "PBEsol": 3.04, "rev-vdW-DF2": 2.8, "HSE06+D3(BJ)": 2.84}}, "agreement_on_the_sign": {"heaped less flat, for the whole cluster (positive if flat is lower)": "all 4 methods agree", "binding per atom, against lone adatoms": "all 4 methods agree"}, "structures_in_r²SCAN+rVV10": {"surface_cell_ang": [[10.56, 0.0], [-4.69, 8.77]], "flat": {"shape": "a line", "raised_atoms": 0, "distances_between_neighbours_ang": [2.56], "each_atom's_nearest_in_the_slab_ang": ["N 2.14", "Al 2.53, Al 2.83"], "heights_over_the_clean_slab's_highest_atom_but_H_ang": [1.65, 2.15], "largest_move_of_a_slab_atom_but_H_ang": 0.19, "bader_charge_e": -0.54, "atoms'_Hirshfeld_moments_muB": [0.0, 0.0], "moment_of_the_cell_muB": 0.0, "highest_filled_and_lowest_empty_level_on_the_mesh_from_the_vacuum_eV": [-5.49, -3.16], "binding_within_the_cluster_lifted_off_and_frozen_eV": 2.43, "binding_of_that_frozen_cluster_to_the_slab_eV": 3.66, "distance_to_its_periodic_image_ang": 7.9, "atoms_from_its_middle_ang": ["Au 1.09 -0.63 -0.25", "Au -1.09 0.63 0.25"], "nearest_slab_atoms_ang": ["N 2.18 -1.54 -1.84", "Al -2.01 -0.15 -1.97", "Al 0.61 1.27 -1.92", "Al 0.49 -1.72 -2.74", "N -2.90 1.42 -1.89", "N -0.37 -0.05 -2.84", "N -0.18 2.88 -1.91", "Al 3.27 -0.23 -2.66", "N -0.55 -2.98 -1.92"]}, "heaped": {"shape": "a line", "raised_atoms": 1, "distances_between_neighbours_ang": [2.48], "each_atom's_nearest_in_the_slab_ang": ["Al 4.35", "N 2.13, Al 2.42"], "heights_over_the_clean_slab's_highest_atom_but_H_ang": [4.24, 1.99], "largest_move_of_a_slab_atom_but_H_ang": 0.13, "bader_charge_e": -0.38, "atoms'_Hirshfeld_moments_muB": [0.0, 0.0], "moment_of_the_cell_muB": 0.0, "highest_filled_and_lowest_empty_level_on_the_mesh_from_the_vacuum_eV": [-6.03, -3.34], "binding_within_the_cluster_lifted_off_and_frozen_eV": 2.47, "binding_of_that_frozen_cluster_to_the_slab_eV": 2.68, "distance_to_its_periodic_image_ang": 9.2, "atoms_from_its_middle_ang": ["Au 0.25 -0.46 1.12", "Au -0.25 0.46 -1.12"], "nearest_slab_atoms_ang": ["N -0.56 1.03 -3.16", "Al 0.31 -0.59 -3.23"]}}, "states_in_HSE06+D3(BJ)": {"flat": {"moment_of_the_cell_muB": 0.0, "highest_filled_and_lowest_empty_level_on_the_mesh_from_the_vacuum_eV": [-5.77, -2.78]}, "heaped": {"moment_of_the_cell_muB": 0.0, "highest_filled_and_lowest_empty_level_on_the_mesh_from_the_vacuum_eV": [-6.28, -3.04]}, "clean slab": {"band_edges_from_the_vacuum_on_a_2x2_mesh_through_Gamma_eV": [-6.3, -2.43]}, "D3's_part_of_heaped_less_flat_which_can_jump_with_coordination_eV": 0.34}, "lone_adatom": {"binding_against_the_free_atom_eV": {"r²SCAN+rVV10": 2.43, "PBEsol": 2.3, "rev-vdW-DF2": 2.14, "HSE06+D3(BJ)": 2.19}, "in_r²SCAN+rVV10": {"each_atom's_nearest_in_the_slab_ang": ["N 2.21, Al 2.50"], "heights_over_the_clean_slab's_highest_atom_but_H_ang": [1.74], "largest_move_of_a_slab_atom_but_H_ang": 0.22, "bader_charge_e": -0.36, "atoms'_Hirshfeld_moments_muB": [0.6], "moment_of_the_cell_muB": 1.0, "highest_filled_and_lowest_empty_level_on_the_mesh_from_the_vacuum_eV": [-5.23, -3.88]}}, "free_atom's_unpaired_electrons": {"r²SCAN+rVV10": 1.0, "PBEsol": 1.0, "rev-vdW-DF2": 1.0, "HSE06+D3(BJ)": 1.0}, "bulk_metal_cohesive_energy_eV": {"r²SCAN+rVV10": 3.82, "PBEsol": 3.73, "rev-vdW-DF2": 3.37}, "clean_slab_in_r²SCAN+rVV10": {"band_edges_from_the_vacuum_on_a_2x2_mesh_through_Gamma_eV": [-5.83, -2.68]}, "run_times": ["relaxations with a learned potential, and not DFT, 6 runs (97 to 98 atoms): 1 to 14 s each on one shared H100.", "search for a cluster's structures on the learned potential PET-MAD-S v1.6.0, 2 runs (97 to 98 atoms): 100 to 321 s each on 8 vCPUs (Intel Xeon).", "search for a cluster's structures on the learned potential PET-OMat-S v1.0.0, 2 runs (97 to 98 atoms): 104 to 242 s each on 8 vCPUs (AMD EPYC, Intel Xeon).", "r²SCAN+rVV10 points of a first look at a cluster, in the DFT code, 6 runs (97 to 98 atoms): 49 to 157 s each on 8 vCPUs (AMD EPYC, AMD EPYC 9755, Intel Xeon).", "r²SCAN+rVV10 points of a first look at a cluster (first steps chosen on PET-MAD-S v1.6.0, corrected to them), in the DFT code, 5 runs (97 to 98 atoms): 73 to 148 s each on 8 vCPUs (AMD EPYC, Intel Xeon).", "r²SCAN+rVV10 points of a first look at a cluster (first steps chosen on PET-OMat-S v1.0.0, corrected to them), in the DFT code, 6 runs (97 to 98 atoms): 64 to 201 s each on 8 vCPUs (AMD EPYC, AMD EPYC 9755, Intel Xeon).", "r²SCAN+rVV10 points that relax a cluster, with the search for lower states (first steps chosen on PET-MAD-S v1.6.0, corrected to them), in the DFT code (98 atoms): 154 s on 16 vCPUs (Intel Xeon 6975P-C).", "r²SCAN+rVV10 points that relax a cluster, with the search for lower states, in the DFT code, 3 runs (97 to 98 atoms): 112 to 989 s each on 16 vCPUs (AMD EPYC, AMD EPYC 9755, Intel Xeon).", "PBEsol points that relax a cluster, with the search for lower states (first steps chosen on PET-MAD-S v1.6.0, corrected to them), in the DFT code (98 atoms): 115 s on 16 vCPUs (Intel Xeon).", "rev-vdW-DF2 points that relax a cluster, with the search for lower states (first steps chosen on PET-MAD-S v1.6.0, corrected to them), in the DFT code (98 atoms): 122 s on 16 vCPUs (AMD EPYC 9755).", "HSE06+D3(BJ) single point of a cluster on its slab, with the search for lower states, in the DFT code, 3 runs (97 to 98 atoms): 512 to 863 s each on 32 vCPUs (AMD EPYC, AMD EPYC 9755).", "r²SCAN+rVV10 single points of a cluster lifted off its slab, with the search for lower states, in the DFT code, 2 runs (2 atoms): 52 to 127 s each on 8 vCPUs (AMD EPYC 9755, Intel Xeon).", "PBEsol points that relax a cluster, with the search for lower states, in the DFT code, 2 runs (97 to 98 atoms): 132 to 260 s each on 16 vCPUs (Intel Xeon).", "rev-vdW-DF2 points that relax a cluster, with the search for lower states, in the DFT code, 2 runs (97 to 98 atoms): 91 to 256 s each on 16 vCPUs (AMD EPYC, Intel Xeon).", "r²SCAN+rVV10 relaxation of a clean slab (96 atoms): 105 s on 16 vCPUs (AMD EPYC).", "test of whether clusters break a slab's bonds, on the learned potential PET-MAD-S v1.6.0 (100 atoms): 197 s on 4 vCPUs (AMD EPYC).", "test of whether clusters break a slab's bonds, on the learned potential PET-OMat-S v1.0.0 (100 atoms): 141 s on 4 vCPUs (AMD EPYC).", "drawing of a cluster's random starts, 8 runs (97 to 100 atoms): 2 to 3 s each on 4 vCPUs (AMD EPYC, Intel Xeon).", "r²SCAN+rVV10 points that relax a cluster (first steps chosen on PET-MAD-S v1.6.0, corrected to them), in the DFT code (97 atoms): 166 s on 8 vCPUs (Intel Xeon).", "PBEsol relaxation of a clean slab, 2 runs (96 atoms): 12 to 35 s each on 16 vCPUs (AMD EPYC).", "rev-vdW-DF2 relaxation of a clean slab, 2 runs (96 atoms): 19 to 56 s each on 16 vCPUs (AMD EPYC).", "r²SCAN+rVV10 single point of a clean slab, with the search for lower states, in the DFT code (96 atoms): 53 s on 16 vCPUs (AMD EPYC).", "r²SCAN+rVV10 states of a free atom in the DFT code (1 atoms): 33 s on 8 vCPUs (AMD EPYC).", "r²SCAN+rVV10 relaxation of a bulk metal in the DFT code (1 atoms): 11 s on 8 vCPUs (AMD EPYC).", "r²SCAN+rVV10 single point of a clean slab, for its band edges, in the DFT code (96 atoms): 10 s on one H200.", "PBEsol single point of a clean slab, with the search for lower states, in the DFT code (96 atoms): 61 s on 16 vCPUs (AMD EPYC).", "PBEsol states of a free atom in the DFT code (1 atoms): 11 s on 8 vCPUs (AMD EPYC).", "PBEsol relaxation of a bulk metal in the DFT code (1 atoms): 8 s on 8 vCPUs (AMD EPYC).", "rev-vdW-DF2 single point of a clean slab, with the search for lower states, in the DFT code (96 atoms): 62 s on 16 vCPUs (AMD EPYC).", "rev-vdW-DF2 states of a free atom in the DFT code (1 atoms): 26 s on 8 vCPUs (AMD EPYC).", "rev-vdW-DF2 relaxation of a bulk metal in the DFT code (1 atoms): 9 s on 8 vCPUs (AMD EPYC).", "HSE06+D3(BJ) single point of a clean slab, with the search for lower states, in the DFT code (96 atoms): 27 s on one H200.", "HSE06+D3(BJ) states of a free atom in the DFT code (1 atoms): 36 s on 8 vCPUs (AMD EPYC).", "HSE06+D3(BJ) single point of a clean slab, for its band edges, in the DFT code (96 atoms): 9 s on one H100."]}